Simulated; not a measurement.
{"material": "R-3m KLuS₂(0001) on P3₂21 CaIr₂P₂(0001)", "family": "junctions of semiconductors and insulators", "design": {"substrate": "CaIr2P2", "film": "KLuS2", "fit": 1}, "method": "One abrupt interface between two stoichiometric slabs in vacuum, at 0 K, with the film strained to the substrate. Indices are on the axes of each space group's standard setting. Each crystal was relaxed beforehand in r²SCAN+rVV10 in VASP. The learned potential PET-MAD ranked its faces and endings, and with D3 chose the arrangement, and but for magnetic metals and some other magnets set the film's thinning and inner displacements and each slab's far face, which DFT holds as they are. r²SCAN+rVV10 in our DFT code (PAW, 480 eV, dipole correction) relaxed up to 6 Å on each side of the interface, and the same atoms of each slab alone, for up to three pairs of endings. The values are those of the pair with the highest work of separation less the cost of its two cuts, which is the potential's less what the bare slabs gain in DFT. Band edges are those of the unstrained bulk crystals in HSE06, plus any spin–orbit shift from r²SCAN in VASP, lined up by the atoms' potentials in each slab's middle, and followed to the interface along any field there.", "check_against_measurements": {"summary": "The valence offsets were compared with published measurements on 103 pairs, whatever face was measured, and the conduction offsets on 40, many of them derived from measured gaps. They were 0.91 and 0.93 eV off (root mean square). Half of the valence offsets were within 0.38 eV, but 19 missed by over 1 eV, and the worst by 3.9 eV. Sorted afterwards, those with a face that is said to be made neutral by a partly filled plane, or with a warning of a field, did no better than predicting no change, and those with a gap of over 6 eV were about 1.2 eV off. The work and the dipole are unchecked. About a fifth of the library was added after this comparison: most of its magnets, ordered alloys and semimetals, every crystal of over 24 atoms, and those with Pr, Nd or a noble gas.", "properties": {"valence offset": {"bar": "missed, with a mean error in a change of 0.92 eV, against a bar of 0.35 and 1.76 for predicting no change", "least_change_taken_as_resolved": "0.95 eV"}, "conduction offset": {"bar": "missed, with a mean error in a change of 0.70 eV, against a bar of 0.35 and 1.42 for predicting no change", "least_change_taken_as_resolved": "0.95 eV"}}}, "known_limit": "Where our DFT code holds a lanthanide's 4f shell in the core, it uses pslibrary's PAW files with an added f projector. That projector was set by agreement with VASP, so a repeat in VASP isn't wholly independent.", "warnings": ["The 4f electrons of Lu are held in the core, as for a trivalent atom, by pslibrary's PAW files with an added f projector that was set by agreement with VASP.", "Nothing tests how far the two crystals would react in time, or whether this interface could be grown. Other faces, endings or oxygen contents can give very different values."], "caution": "Some of these results are doubtful; see the notes after them.", "substrate": {"formula": "CaIr2P2", "space_group": "P3_221", "lattice_lengths_A": [6.59, 6.59, 7.04], "face": "(0001)", "cells_in_the_ending": 2, "outer_planes_before_relaxing": "Ir, P₂ at 0.9 Å, Ca₂Ir₂ at 1.2 Å, P₂ at 1.5 Å", "on_the_relaxed_bare_face": "each element's outermost atom lies at a depth of 0.0 Å for Ir, 0.5 Å for P and 0.8 Å for Ca", "hse06_gap_eV": 0.67, "r2scan_rvv10_gap_without_spin_orbit_coupling_eV": 0.55, "spin_orbit_coupling_included": true, "bare_ionisation_energy_eV": 4.54, "bare_electron_affinity_eV": 3.87}, "film": {"formula": "KLuS2", "space_group": "R-3m", "lattice_lengths_A": [3.928, 3.928, 21.756], "face": "(0001)", "cells_in_the_ending": 2, "outer_planes_before_relaxing": "K, S₂ at 2.2 Å", "on_the_relaxed_bare_face": "each element's outermost atom lies at a depth of 0.0 Å for K, 1.9 Å for S and 3.4 Å for Lu", "note": "The lattice lengths are the unstrained crystal's, and the bare levels the strained film's.", "hse06_gap_eV": 3.28, "r2scan_rvv10_gap_without_spin_orbit_coupling_eV": 2.74, "spin_orbit_coupling_included": true, "bare_ionisation_energy_eV": 1.76, "bare_electron_affinity_eV": -1.52}, "fit": "6 cells of KLuS₂(0001) on 2 of CaIr₂P₂(0001), with [1-100] along [2-1-10], in 75.2 Å² and 192 atoms; the film is strained by −3.1% and −3.1% in the plane and +2.3% along its normal", "values": {"valence_offset_eV": -0.1, "conduction_offset_eV": 2.51, "work_of_separation_J_per_m2": 0.45, "shortest_distance_across_A": 3.27, "interface_dipole_eV": -2.88, "alignment": "between types I and II, as the two valence edges are nearly level"}, "standard_errors": {}, "definitions": {"valence_offset_eV": "The film's valence edge less the substrate's.", "conduction_offset_eV": "The film's conduction edge less the substrate's.", "work_of_separation_J_per_m2": "The energy to part the interface into two relaxed slabs, with the film still strained.", "shortest_distance_across_A": "The shortest distance between an atom of the substrate and one of the film.", "interface_dipole_eV": "How far joining raises the film's levels against the substrate's, from where a common vacuum level puts them."}, "search": ["the learned potential PET-MAD, with D3's dispersion, relaxed 32 placings, and has a work of separation of 0.60 J/m² for this one", "CaIr₂P₂(0001) is made neutral by a partly filled outer plane, and ends, before relaxing and in 2 cells of its face, in Ir, P₂ at 0.9 Å, Ca₂Ir₂ at 1.2 Å, P₂ at 1.5 Å", "KLuS₂(0001) is made neutral by a partly filled outer plane, and ends, before relaxing and in 2 cells of its face, in K, S₂ at 2.2 Å"], "other_endings": [], "bonding": "shortest distance across 3.27 Å (K–P, the film's atom first); contacts within 1.17 times their covalent radii and 0.7 Å of both atoms' shortest: K–P 5.3 per nm² at 3.27–3.53 Å, K–Ir 5.3 per nm² at 3.55–3.90 Å, K–Ca 1.3 per nm² at 3.63 Å", "structure": {"cell_A": [[-3.295, 5.707, 0.0], [-9.884, -5.707, 0.0], [0.0, 0.0, 64.0]], "symbols": "Ir P P Ca Ir Ca Ir P P Ir Ir P P Ca Ir Ca Ir P P Ir Ir P P Ca Ir Ca Ir P P Ir Ir P P Ca Ir Ca Ir P P Ir Ir P P Ca Ir Ca Ir P P Ir Ir P P Ca Ir Ca Ir P P Ir Ir P P Ca Ir Ca Ir P P Ir Ir P P Ca Ir Ca Ir P P Ir Ir P P Ca Ir Ca Ir P P Ir Ir P P Ca Ir Ca Ir P P Ir Ir P P Ca Ir Ca Ir P P Ir Ir P P Ca Ir Ca Ir P P Ir K S S Lu Lu S S K K S S Lu Lu S S K K S S Lu Lu S S K K S S Lu Lu S S K K S S Lu Lu S S K K S S Lu Lu S S K K S S Lu Lu S S K K S S Lu Lu S S K K S S Lu Lu S S K", "substrate_atoms": 120, "positions_from_the_learned_potential_A": [[-11.1, -2.97, 6.51], [-1.88, 0.64, 6.83], [-8.31, 1.04, 6.84], [-4.44, 3.36, 7.24], [-6.18, 0.77, 7.33], [-8.02, -2.19, 7.25], [-9.51, -4.88, 7.33], [-5.22, -1.33, 7.36], [-11.65, -1.13, 7.47], [-3.43, -0.13, 8.32], [-9.87, 0.21, 8.29], [-5.03, 1.24, 9.24], [-8.36, -4.42, 9.25], [-1.34, 2.25, 9.51], [-12.7, -0.79, 9.57], [-7.81, 2.36, 9.53], [-6.11, -0.82, 9.56], [-1.86, -0.68, 9.82], [-8.45, -0.6, 9.8], [-4.87, 2.91, 10.71], [-8.22, -2.73, 10.7], [-2.93, 3.77, 11.59], [-6.23, -1.94, 11.59], [-3.98, 0.0, 11.89], [-0.9, 0.0, 11.89], [-10.57, 0.0, 11.89], [-7.49, 0.0, 11.89], [-6.23, 1.94, 12.19], [-9.52, -3.77, 12.19], [-11.48, -2.94, 13.06], [-8.19, 2.76, 13.06], [-1.86, 0.66, 13.93], [-8.45, 0.66, 13.93], [-4.6, 3.45, 14.23], [-6.14, 0.78, 14.23], [-7.89, -2.26, 14.23], [-9.44, -4.93, 14.23], [-5.09, -1.28, 14.54], [-11.68, -1.28, 14.54], [-3.4, -0.0, 15.41], [-9.99, 0.0, 15.41], [-5.09, 1.28, 16.28], [-8.39, -4.43, 16.28], [-11.19, -3.45, 16.58], [-12.73, -0.78, 16.58], [-7.89, 2.26, 16.58], [-6.14, -0.78, 16.58], [-1.86, -0.66, 16.88], [-8.45, -0.66, 16.88], [-4.89, 2.94, 17.75], [-8.19, -2.76, 17.75], [-2.93, 3.77, 18.63], [-6.23, -1.94, 18.63], [-3.98, 0.0, 18.93], [-0.9, 0.0, 18.93], [-10.57, 0.0, 18.93], [-7.49, 0.0, 18.93], [-6.23, 1.94, 19.23], [-9.52, -3.77, 19.23], [-11.48, -2.94, 20.1], [-8.19, 2.76, 20.1], [-1.86, 0.66, 20.97], [-8.45, 0.66, 20.97], [-4.6, 3.45, 21.27], [-6.14, 0.78, 21.27], [-7.89, -2.26, 21.27], [-9.44, -4.93, 21.27], [-5.09, -1.28, 21.58], [-11.68, -1.28, 21.58], [-3.4, -0.0, 22.45], [-9.99, 0.0, 22.45], [-5.09, 1.28, 23.32], [-8.39, -4.43, 23.32], [-11.19, -3.45, 23.62], [-12.73, -0.78, 23.62], [-7.89, 2.26, 23.62], [-6.14, -0.78, 23.62], [-1.86, -0.66, 23.92], [-8.45, -0.66, 23.92], [-4.89, 2.94, 24.79], [-8.19, -2.76, 24.79], [-2.93, 3.77, 25.67], [-6.23, -1.94, 25.67], [-3.98, 0.0, 25.97], [-0.9, 0.0, 25.97], [-10.57, 0.0, 25.97], [-7.49, 0.0, 25.97], [-6.23, 1.94, 26.27], [-9.52, -3.77, 26.27], [-11.48, -2.94, 27.14], [-8.19, 2.76, 27.14], [-1.86, 0.66, 28.01], [-8.45, 0.66, 28.01], [-4.6, 3.45, 28.31], [-6.14, 0.78, 28.31], [-7.89, -2.26, 28.31], [-9.44, -4.93, 28.31], [-5.13, -1.3, 28.62], [-11.68, -1.28, 28.61], [-3.39, -0.07, 29.48], [-10.02, 0.07, 29.49], [-5.07, 1.25, 30.37], [-8.45, -4.37, 30.39], [-1.46, 2.23, 30.65], [-12.69, -0.81, 30.64], [-7.86, 2.29, 30.69], [-6.17, -0.82, 30.63], [-1.83, -0.75, 30.93], [-8.49, -0.64, 30.95], [-4.73, 2.89, 31.87], [-8.42, -2.71, 31.89], [-2.82, 3.89, 32.86], [-6.38, -1.89, 32.79], [-3.96, -0.23, 32.8], [-0.9, 0.03, 32.86], [-10.59, 0.26, 32.97], [-7.51, 0.1, 32.88], [-6.19, 1.95, 33.34], [-9.94, -3.68, 33.31], [-8.31, 2.47, 33.76], [-5.6, -0.04, 57.49], [-4.51, -1.94, 55.57], [-4.52, 1.89, 55.58], [-6.72, 1.89, 54.07], [-3.41, -0.04, 54.06], [-5.61, -0.02, 52.56], [-5.61, 3.77, 52.55], [-4.51, 1.87, 50.4], [-4.51, -1.93, 50.4], [-3.41, -0.03, 48.19], [-6.71, 1.87, 48.19], [-5.61, 3.78, 46.69], [-5.61, -0.03, 46.69], [-4.51, 1.87, 45.19], [-4.51, -1.93, 45.19], [-6.71, 1.87, 42.98], [-3.41, -0.03, 42.98], [-5.61, -0.02, 40.88], [-5.6, 3.79, 40.88], [-4.49, -1.93, 39.35], [-4.51, 1.89, 39.32], [-6.73, 1.89, 37.9], [-3.42, -0.03, 37.83], [-5.73, -0.07, 35.94], [-8.9, -1.94, 57.49], [-7.8, -3.85, 55.57], [-7.82, -0.02, 55.58], [-10.02, -0.02, 54.07], [-6.71, -1.94, 54.06], [-8.91, -1.93, 52.56], [-8.9, 1.87, 52.55], [-7.81, -0.03, 50.4], [-7.81, -3.83, 50.4], [-6.71, -1.93, 48.19], [-10.0, -0.03, 48.19], [-8.91, 1.87, 46.69], [-8.91, -1.93, 46.69], [-7.81, -0.03, 45.19], [-7.81, -3.83, 45.19], [-10.0, -0.03, 42.98], [-6.71, -1.93, 42.98], [-8.91, -1.94, 40.87], [-8.91, 1.88, 40.89], [-7.81, -3.86, 39.34], [-7.83, -0.02, 39.35], [-10.0, -0.03, 37.83], [-6.7, -1.95, 37.93], [-8.73, -1.98, 35.79], [-2.31, 1.86, 57.49], [-1.21, -0.04, 55.57], [-11.11, -1.92, 55.58], [-3.43, 3.79, 54.07], [-10.0, -3.84, 54.06], [-2.32, 1.88, 52.56], [-12.2, -0.03, 52.55], [-11.1, -1.93, 50.4], [-1.22, -0.03, 50.4], [-10.0, -3.83, 48.19], [-3.41, 3.78, 48.19], [-12.2, -0.03, 46.69], [-2.32, 1.87, 46.69], [-11.1, -1.93, 45.19], [-1.22, -0.03, 45.19], [-3.41, 3.78, 42.98], [-10.0, -3.83, 42.98], [-2.31, 1.87, 40.86], [-12.21, -0.03, 40.87], [-1.21, -0.04, 39.3], [-11.11, -1.92, 39.31], [-3.42, 3.79, 37.85], [-9.99, -3.83, 37.86], [-2.3, 1.97, 35.76]], "relaxed_positions_A": [[-11.1, -2.97, 6.51], [-1.88, 0.64, 6.83], [-8.31, 1.04, 6.84], [-4.44, 3.36, 7.24], [-6.18, 0.77, 7.33], [-8.02, -2.19, 7.25], [-9.51, -4.88, 7.33], [-5.22, -1.33, 7.36], [-11.65, -1.13, 7.47], [-3.43, -0.13, 8.32], [-9.87, 0.21, 8.29], [-5.03, 1.24, 9.24], [-8.36, -4.42, 9.25], [-1.34, 2.25, 9.51], [-12.7, -0.79, 9.57], [-7.81, 2.36, 9.53], [-6.11, -0.82, 9.56], [-1.86, -0.68, 9.82], [-8.45, -0.6, 9.8], [-4.87, 2.91, 10.71], [-8.22, -2.73, 10.7], [-2.93, 3.77, 11.59], [-6.23, -1.94, 11.59], [-3.98, 0.0, 11.89], [-0.9, 0.0, 11.89], [-10.57, 0.0, 11.89], [-7.49, 0.0, 11.89], [-6.23, 1.94, 12.19], [-9.52, -3.77, 12.19], [-11.48, -2.94, 13.06], [-8.19, 2.76, 13.06], [-1.86, 0.66, 13.93], [-8.45, 0.66, 13.93], [-4.6, 3.45, 14.23], [-6.14, 0.78, 14.23], [-7.89, -2.26, 14.23], [-9.44, -4.93, 14.23], [-5.09, -1.28, 14.54], [-11.68, -1.28, 14.54], [-3.4, 0.0, 15.41], [-9.99, 0.0, 15.41], [-5.09, 1.28, 16.28], [-8.39, -4.43, 16.28], [-11.19, -3.45, 16.58], [-12.73, -0.78, 16.58], [-7.89, 2.26, 16.58], [-6.14, -0.78, 16.58], [-1.86, -0.66, 16.88], [-8.45, -0.66, 16.88], [-4.89, 2.94, 17.75], [-8.19, -2.76, 17.75], [-2.93, 3.77, 18.63], [-6.23, -1.94, 18.63], [-3.98, 0.0, 18.93], [-0.9, 0.0, 18.93], [-10.57, 0.0, 18.93], [-7.49, 0.0, 18.93], [-6.23, 1.94, 19.23], [-9.52, -3.77, 19.23], [-11.48, -2.94, 20.1], [-8.19, 2.76, 20.1], [-1.86, 0.66, 20.97], [-8.45, 0.66, 20.97], [-4.6, 3.45, 21.27], [-6.14, 0.78, 21.27], [-7.89, -2.26, 21.27], [-9.44, -4.93, 21.27], [-5.09, -1.28, 21.58], [-11.68, -1.28, 21.58], [-3.4, 0.0, 22.45], [-9.99, 0.0, 22.45], [-5.09, 1.28, 23.32], [-8.39, -4.43, 23.32], [-11.19, -3.45, 23.62], [-12.73, -0.78, 23.62], [-7.89, 2.26, 23.62], [-6.14, -0.78, 23.62], [-1.86, -0.66, 23.92], [-8.45, -0.66, 23.92], [-4.89, 2.94, 24.79], [-8.19, -2.76, 24.79], [-2.93, 3.77, 25.67], [-6.23, -1.94, 25.67], [-3.98, 0.0, 25.97], [-0.9, 0.0, 25.97], [-10.57, 0.0, 25.97], [-7.49, 0.0, 25.97], [-6.23, 1.94, 26.27], [-9.52, -3.77, 26.27], [-11.48, -2.94, 27.14], [-8.19, 2.76, 27.14], [-1.86, 0.66, 28.01], [-8.45, 0.66, 28.01], [-4.6, 3.45, 28.31], [-6.14, 0.78, 28.31], [-7.89, -2.26, 28.31], [-9.44, -4.93, 28.31], [-5.11, -1.29, 28.61], [-11.68, -1.27, 28.61], [-3.4, -0.05, 29.47], [-10.0, 0.02, 29.48], [-5.08, 1.24, 30.4], [-8.41, -4.42, 30.38], [-1.41, 2.24, 30.63], [-12.73, -0.82, 30.64], [-7.93, 2.27, 30.69], [-6.19, -0.82, 30.63], [-1.86, -0.75, 30.94], [-8.49, -0.66, 30.97], [-4.81, 2.91, 31.9], [-8.36, -2.75, 31.85], [-2.87, 3.87, 32.82], [-6.4, -1.84, 32.77], [-3.96, -0.26, 32.8], [-0.89, 0.07, 32.84], [-10.6, 0.18, 33.02], [-7.5, 0.15, 32.88], [-6.31, 2.01, 33.3], [-9.88, -3.7, 33.28], [-8.39, 2.52, 33.82], [-5.6, -0.0, 57.57], [-4.5, -1.9, 55.65], [-4.52, 1.92, 55.66], [-6.72, 1.92, 54.15], [-3.41, -0.0, 54.14], [-5.61, 0.02, 52.64], [-5.6, 3.81, 52.63], [-4.51, 1.91, 50.48], [-4.51, -1.89, 50.48], [-3.41, 0.01, 48.27], [-6.7, 1.91, 48.27], [-5.61, 3.82, 46.77], [-5.61, 0.01, 46.77], [-4.51, 1.91, 45.27], [-4.51, -1.89, 45.27], [-6.7, 1.91, 43.06], [-3.41, 0.01, 43.06], [-5.6, 0.02, 40.87], [-5.6, 3.83, 40.87], [-4.49, -1.89, 39.37], [-4.51, 1.93, 39.34], [-6.73, 1.94, 37.9], [-3.41, 0.02, 37.84], [-5.74, 0.01, 35.95], [-8.89, -1.91, 57.57], [-7.8, -3.81, 55.65], [-7.81, 0.02, 55.66], [-10.01, 0.02, 54.15], [-6.7, -1.9, 54.14], [-8.9, -1.89, 52.64], [-8.9, 1.91, 52.63], [-7.8, 0.01, 50.48], [-7.8, -3.79, 50.48], [-6.7, -1.89, 48.27], [-10.0, 0.01, 48.27], [-8.9, 1.91, 46.77], [-8.9, -1.89, 46.77], [-7.8, 0.01, 45.27], [-7.8, -3.79, 45.27], [-10.0, 0.01, 43.06], [-6.7, -1.89, 43.06], [-8.9, -1.9, 40.85], [-8.91, 1.91, 40.87], [-7.8, -3.82, 39.34], [-7.82, 0.02, 39.36], [-9.99, 0.01, 37.82], [-6.68, -1.92, 37.93], [-8.71, -1.99, 35.8], [-2.3, 1.9, 57.57], [-1.21, -0.0, 55.65], [-11.11, -1.88, 55.66], [-3.42, 3.83, 54.15], [-10.0, -3.81, 54.14], [-2.31, 1.92, 52.64], [-12.19, 0.01, 52.63], [-11.1, -1.89, 50.48], [-1.21, 0.01, 50.48], [-10.0, -3.79, 48.27], [-3.41, 3.82, 48.27], [-12.19, 0.01, 46.77], [-2.31, 1.91, 46.77], [-11.1, -1.89, 45.27], [-1.21, 0.01, 45.27], [-3.41, 3.82, 43.06], [-10.0, -3.79, 43.06], [-2.31, 1.91, 40.85], [-12.2, 0.01, 40.85], [-1.21, 0.01, 39.32], [-11.1, -1.88, 39.32], [-3.42, 3.83, 37.87], [-9.98, -3.8, 37.86], [-2.3, 2.04, 35.79]], "largest_force_eV_per_A": 0.014}, "notes_on_the_results": {"warnings": ["Alone, the slab of CaIr₂P₂ has states deep in its gap, as a face that isn't fully reconstructed does. Its bare levels, the dipole and the work may therefore be far from a real surface's, and so may the line-up where the crystals hardly bond.", "In the slab of KLuS₂, the elements' potentials have shifted from the bulk's by amounts that differ by 0.39 eV, and their mean places its edges.", "Alone, the slab of KLuS₂ has states deep in its gap, as a face that isn't fully reconstructed does. Its bare levels, the dipole and the work may therefore be far from a real surface's, and so may the line-up where the crystals hardly bond.", "The joined cell has next to no gap in r²SCAN, so the offsets depend on how the states there are filled."]}, "run_times": ["structure search with the learned potential PET-MAD and D3 (192 atoms): 430 s on 16 vCPUs (Intel Xeon).", "r²SCAN+rVV10 potentials and edges of a bulk crystal in our DFT code (15 atoms): 7 s on 16 vCPUs (AMD EPYC).", "HSE06 band edges of a bulk crystal in our DFT code (15 atoms): 17 s on 60 vCPUs (AMD EPYC).", "r²SCAN+rVV10 potentials and edges of a bulk crystal in our DFT code (4 atoms): 3 s on 16 vCPUs (AMD EPYC).", "HSE06 band edges of a bulk crystal in our DFT code (4 atoms): 24 s on 16 vCPUs (AMD EPYC).", "r²SCAN+rVV10 relaxation of a slab in our DFT code, 3 runs (72 to 192 atoms): 176 to 17,341 s each on 16 vCPUs (AMD EPYC, Intel Xeon).", "r²SCAN+rVV10 single point of a slab in our DFT code, 2 runs (72 to 192 atoms): 85 to 5,300 s each on 16 vCPUs (AMD EPYC, Intel Xeon).", "r²SCAN+rVV10 relaxation of a slab in our DFT code (120 atoms): 615 s on 16 vCPUs (AMD EPYC).", "r²SCAN+rVV10 single point of a slab in our DFT code (120 atoms): 401 s on 16 vCPUs (Intel Xeon)."]}